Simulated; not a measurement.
{"property": "nucleation of a metal on a surface: a small cluster, flat against heaped", "metal": "In", "atoms": 6, "substrate": "monolayer 1T-SnS₂", "series": ["In clusters on monolayer 1T-SnS₂, by the number of atoms", "Clusters of 6 atoms on monolayer 1T-SnS₂, by the metal", "Clusters of 6 In atoms, by the substrate"], "slab": "It's one free-standing layer. Its cell has 48 atoms.", "method": "Plane-wave PAW DFT, with a dipole correction, a 2×2 k-mesh and 0.03 eV of Gaussian smearing, from which the energies are extrapolated to none. r²SCAN+rVV10 (cutoff 450 eV) chose the structures. PBEsol (420 eV) and rev-vdW-DF2 (420 eV) relaxed those again wherever they give a value, with no wider search. Each of these has its own lattice constant. HSE06+D3(BJ) (420 eV) gives single points on r²SCAN+rVV10's structures. In the DFT code each final energy had a search for lower electronic states with collinear spins, which doesn't try every magnetic order. There is no spin–orbit, zero-point or thermal term, and no vibrations were calculated. The free atom is in each method's lowest state, which needn't be the real atom's.", "search": "The learned potentials PET-MAD-S v1.6.0 and PET-OMat-S v1.0.0 (with D3) and a third one relaxed 550 random, grown and altered starts, and any that split or came within 4.3 Å of its periodic image was dropped. r²SCAN+rVV10 at 450 eV on a 1×1 k-mesh shifted off Γ began to relax 25 of their low structures, and went on with 9, of which 6 had the full settings. A potential also chose some of the relaxations' steps, but every structure here ends on DFT's own forces (at most 0.06 eV/Å, or 0.08 in the other relaxed methods).", "definitions": "A cluster is heaped if an atom sits on top of others, or stands over 1.2 Å above one and clearly further from the slab, so an upright one counts. Any other is called flat, and can be tilted, puckered or even three-dimensional. Either may be a saddle. One under which a bond of the slab has parted counts apart, as reacted. Reactions, alloying and defects weren't searched for. But for their difference, the energies are of the lower of flat and heaped, and a positive binding is a gain.", "known_errors": "This method missed our own marks against measurements. In r²SCAN+rVV10, dimers' binding on metals had a median error of 47% (0.09 eV; always guessing the measured median gives 34%), too strong in 6 of 14, with the right sign in 10 of 11 changes over 0.1 eV. Lone atoms' binding, nearly all on metals, had a median error of 26% (0.53 eV; always guessing the measured median gives 15%), too strong in 21 of 26, with the right sign in 48 of 62 changes over 0.1 eV. Whether the flat cluster of six is the lower gave the observed wetting in 50 of 59 pairs, and wrongly said 'wets' in 9 and 'does not wet' in 0, while guessing that metals alone are wetted gets 50. No nitride, silica or passivated face was among these. A search of twice the effort from another seed, on 25 random pairs of this sort, ended over 0.1 eV lower for 8 of 129 structures and as much higher for 1 (by at most 1.2 eV, or 11% of that one's binding against free atoms). It found 6 forms that the first hadn't, and missed 3. With a denser mesh (and a metal one layer thicker) or a wider sheet, the binding per atom of 12 clusters of four against free atoms moved by at most 0.09 eV (2%). Heaped less flat moved by at most 0.11 eV (10% of its mean size), but for one case whose new search missed the lowest heap, by 2.0 eV.", "doubts": ["Some of these results are doubtful; see the notes after them."], "energies_eV": {"heaped less flat, for the whole cluster (positive if flat is lower)": {"r²SCAN+rVV10": 0.51, "PBEsol": 0.47, "rev-vdW-DF2": 0.67, "HSE06+D3(BJ)": 0.68}, "binding per atom, against lone adatoms": {"r²SCAN+rVV10": -0.1, "PBEsol": -0.15, "rev-vdW-DF2": -0.19, "HSE06+D3(BJ)": 0.0}, "binding of the last atom, against a lone adatom": {"r²SCAN+rVV10": 0.27, "PBEsol": 0.06, "rev-vdW-DF2": 0.01}, "binding per atom, against free atoms": {"r²SCAN+rVV10": 2.27, "PBEsol": 2.42, "rev-vdW-DF2": 2.36, "HSE06+D3(BJ)": 2.34}, "binding against two clusters, of 4 and 2 atoms": {"r²SCAN+rVV10": 0.14, "PBEsol": -0.02, "HSE06+D3(BJ)": 0.61}, "binding against two clusters, of 3 and 3 atoms": {"r²SCAN+rVV10": 0.09, "PBEsol": -0.02}}, "agreement_on_the_sign": {"heaped less flat, for the whole cluster (positive if flat is lower)": "all 4 methods agree", "binding per atom, against lone adatoms": "too close to tell, as a value is within 0.04 eV of zero"}, "reacted_over_the_lowest_intact_in_r²SCAN+rVV10_eV": -0.62, "structures_in_r²SCAN+rVV10": {"surface_cell_ang": [[14.62, 0.0], [7.31, 12.66]], "flat": {"shape": "planar", "raised_atoms": 0, "distances_between_neighbours_ang": [3.47, 3.47, 3.56, 3.58, 3.64, 3.66], "each_atom's_nearest_in_the_slab_ang": ["S 2.74, S 2.79, S 2.80", "S 2.85, S 2.86, S 2.86", "S 2.74, S 2.85, S 2.87", "S 2.78, S 2.88, S 2.89", "S 2.74, S 2.79, S 2.81", "S 2.78, S 2.89, S 2.90"], "heights_over_the_clean_slab's_highest_atom_but_H_ang": [1.84, 1.93, 1.99, 2.17, 1.85, 2.18], "largest_move_of_a_slab_atom_but_H_ang": 0.77, "bader_charge_e": 3.63, "atoms'_Hirshfeld_moments_muB": [0.0, 0.0, 0.0, 0.0, 0.0, 0.0], "moment_of_the_cell_muB": 0.0, "highest_filled_and_lowest_empty_level_on_the_mesh_from_the_vacuum_eV": [-4.4, -3.98], "binding_within_the_cluster_lifted_off_and_frozen_eV": 6.31, "binding_of_that_frozen_cluster_to_the_slab_eV": 7.28, "distance_to_its_periodic_image_ang": 7.5, "atoms_from_its_middle_ang": ["In -3.46 -2.12 -0.15", "In 0.00 -2.23 -0.06", "In -0.02 4.12 -0.01", "In 2.17 1.18 0.18", "In 3.48 -2.14 -0.14", "In -2.17 1.19 0.18"], "nearest_slab_atoms_ang": ["S 0.00 6.11 -1.88", "S -5.32 -3.16 -1.87", "S 5.33 -3.17 -1.88", "S 0.00 0.32 -1.33", "S -1.77 -3.50 -1.90", "S 1.78 -3.50 -1.90", "S -3.78 0.03 -1.92", "S 3.78 0.03 -1.91", "S -1.88 3.15 -1.94", "S 1.88 3.14 -1.93"]}, "heaped": {"shape": "three-dimensional", "raised_atoms": 1, "distances_between_neighbours_ang": [3.15, 3.18, 3.18, 3.53, 3.55, 3.6, 3.64, 3.87], "each_atom's_nearest_in_the_slab_ang": ["S 2.69, S 2.76, S 2.77", "S 2.83, S 2.84, S 2.87", "S 2.66, S 2.72, S 2.72", "S 2.68, S 2.71, S 2.79", "S 2.75, S 2.82, S 2.84", "S 4.36"], "heights_over_the_clean_slab's_highest_atom_but_H_ang": [1.8, 2.08, 1.75, 1.9, 1.91, 4.17], "largest_move_of_a_slab_atom_but_H_ang": 0.43, "bader_charge_e": 3.32, "atoms'_Hirshfeld_moments_muB": [0.0, 0.0, 0.0, 0.0, 0.0, 0.0], "moment_of_the_cell_muB": 0.0, "highest_filled_and_lowest_empty_level_on_the_mesh_from_the_vacuum_eV": [-4.18, -3.98], "binding_within_the_cluster_lifted_off_and_frozen_eV": 7.14, "binding_of_that_frozen_cluster_to_the_slab_eV": 5.95, "distance_to_its_periodic_image_ang": 7.5, "atoms_from_its_middle_ang": ["In 0.29 -1.35 -0.47", "In 2.32 2.06 -0.19", "In -3.27 -1.25 -0.52", "In -1.68 1.98 -0.37", "In 3.82 -1.25 -0.36", "In -1.48 -0.19 1.90"], "nearest_slab_atoms_ang": ["S -5.10 -2.29 -2.13", "S 0.31 1.01 -1.89", "S 2.02 -2.54 -2.15", "S -1.62 3.96 -2.22", "S -1.55 -2.55 -2.17", "S -3.54 0.91 -2.16", "S 5.62 -2.28 -2.16", "S 4.05 0.91 -2.17", "S 2.11 3.99 -2.25"]}, "reacted": {"shape": "planar", "distances_between_neighbours_ang": [3.83, 3.83, 3.83, 3.83, 3.83, 3.84], "each_atom's_nearest_in_the_slab_ang": ["S 2.65, S 2.95, S 2.95", "S 2.83, S 2.86, S 2.86", "S 2.83, S 2.86, S 2.86", "S 2.65, S 2.95, S 2.95", "S 2.83, S 2.86, S 2.86", "S 2.65, S 2.95, S 2.95"], "heights_over_the_clean_slab's_highest_atom_but_H_ang": [2.12, 2.01, 2.01, 2.13, 2.01, 2.13], "slab_bonds_parted": {"S–Sn": 3}, "largest_move_of_a_slab_atom_but_H_ang": 1.29, "bader_charge_e": 3.7, "atoms'_Hirshfeld_moments_muB": [0.0, 0.0, 0.0, 0.0, 0.0, 0.0], "moment_of_the_cell_muB": 0.0, "highest_filled_and_lowest_empty_level_on_the_mesh_from_the_vacuum_eV": [-4.76, -4.07], "distance_to_its_periodic_image_ang": 7.0, "atoms_from_its_middle_ang": ["In -2.18 -1.26 0.05", "In 0.00 -4.41 -0.06", "In -3.82 2.20 -0.06", "In 0.00 2.52 0.06", "In 3.82 2.21 -0.05", "In 2.18 -1.26 0.06"], "nearest_slab_atoms_ang": ["S 0.00 0.00 -0.78", "S 0.00 -6.32 -2.14", "S -5.47 3.16 -2.14", "S 5.47 3.16 -2.14", "S 1.98 3.14 -2.03", "S -1.98 3.14 -2.04", "S 1.73 -3.29 -2.04", "S -1.73 -3.28 -2.04", "S -3.71 0.14 -2.04", "S 3.71 0.14 -2.03"]}}, "states_in_HSE06+D3(BJ)": {"flat": {"moment_of_the_cell_muB": 0.0, "highest_filled_and_lowest_empty_level_on_the_mesh_from_the_vacuum_eV": [-4.41, -3.7]}, "heaped": {"moment_of_the_cell_muB": 0.0, "highest_filled_and_lowest_empty_level_on_the_mesh_from_the_vacuum_eV": [-4.16, -3.75]}, "clean slab": {"band_edges_from_the_vacuum_on_a_3x3_mesh_through_Gamma_eV": [-7.41, -4.94]}, "D3's_part_of_heaped_less_flat_which_can_jump_with_coordination_eV": 0.11}, "lone_adatom": {"binding_against_the_free_atom_eV": {"r²SCAN+rVV10": 2.37, "PBEsol": 2.57, "rev-vdW-DF2": 2.55, "HSE06+D3(BJ)": 2.34}, "in_r²SCAN+rVV10": {"each_atom's_nearest_in_the_slab_ang": ["S 2.91, S 2.91, S 2.91"], "heights_over_the_clean_slab's_highest_atom_but_H_ang": [2.03], "largest_move_of_a_slab_atom_but_H_ang": 0.06, "bader_charge_e": 0.7, "atoms'_Hirshfeld_moments_muB": [0.0], "moment_of_the_cell_muB": 0.0, "work_function_eV": 4.72}}, "free_atom's_unpaired_electrons": {"r²SCAN+rVV10": 1.0, "PBEsol": 1.0, "rev-vdW-DF2": 1.0, "HSE06+D3(BJ)": 1.0}, "clean_slab_in_r²SCAN+rVV10": {"band_edges_from_the_vacuum_on_a_3x3_mesh_through_Gamma_eV": [-7.12, -5.16]}, "other_runs": "Those of the lone adatom, the clean slab and the other references are in this pair's record of two atoms, and each smaller cluster's in its own.", "notes_on_the_results": {"doubts": ["With 6 In a learned potential gave a lower structure that came too near its periodic image, such as an endless chain, so a larger cell may hold a lower and longer shape.", "With 6 In a reacted structure lies lower in r²SCAN+rVV10, so the intact ones that the energies use are only metastable.", "The program questioned the state or energy of the lone adatom in HSE06+D3(BJ) (dispersion_reference_change)."]}, "run_times": ["relaxations with a learned potential, and not DFT, 5 runs (54 atoms): 1 to 30 s each on one shared H100.", "search for a cluster's structures on the learned potential PET-MAD-S v1.6.0 (54 atoms): 228 s on 8 vCPUs (AMD EPYC).", "search for a cluster's structures on the learned potential PET-OMat-S v1.0.0 (54 atoms): 330 s on 8 vCPUs (AMD EPYC).", "r²SCAN+rVV10 points of a first look at a cluster, in the DFT code, 11 runs (54 atoms): 11 to 18 s each on one H100.", "r²SCAN+rVV10 points of a first look at a cluster (first steps chosen on PET-OMat-S v1.0.0, corrected to them), in the DFT code, 7 runs (54 atoms): 16 to 24 s each on one H100.", "r²SCAN+rVV10 points of a first look at a cluster (first steps chosen on PET-MAD-S v1.6.0, corrected to them), in the DFT code, 7 runs (54 atoms): 18 to 21 s each on one H100.", "r²SCAN+rVV10 points that relax a cluster (first steps chosen on PET-MAD-S v1.6.0, corrected to them), in the DFT code, 4 runs (54 atoms): 16 to 21 s each on one H100.", "r²SCAN+rVV10 points that relax a cluster (first steps chosen on PET-OMat-S v1.0.0, corrected to them), in the DFT code (54 atoms): 19 s on one H100.", "r²SCAN+rVV10 points that relax a cluster, in the DFT code, 4 runs (54 atoms): 9 to 18 s each on one H100.", "r²SCAN+rVV10 points that relax a cluster, with the search for lower states (first steps chosen on PET-MAD-S v1.6.0, corrected to them), in the DFT code, 3 runs (54 atoms): 32 to 38 s each on one H100.", "r²SCAN+rVV10 points that relax a cluster, with the search for lower states, in the DFT code, 3 runs (54 atoms): 16 to 21 s each on one H100.", "PBEsol points that relax a cluster, with the search for lower states, in the DFT code, 2 runs (54 atoms): 14 to 17 s each on one H100.", "rev-vdW-DF2 points that relax a cluster, with the search for lower states, in the DFT code, 2 runs (54 atoms): 16 to 28 s each on one H100.", "HSE06+D3(BJ) single point of a cluster on its slab, with the search for lower states, in the DFT code, 2 runs (54 atoms): 28 s each on one H100.", "r²SCAN+rVV10 single points of a cluster lifted off its slab, with the search for lower states, in the DFT code, 2 runs (6 atoms): 14 to 23 s each on one H100."]}